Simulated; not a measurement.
{"material": "I4/mcm Cr₅B₃(112) on C2/c YNbO₄(22-1)", "family": "metals on semiconductors and insulators", "design": {"substrate": "YNbO4", "film": "Cr5B3", "fit": 1}, "method": "One abrupt interface between two stoichiometric slabs in vacuum, at 0 K, with the film strained to the substrate. Indices are on the axes of each space group's standard setting. Each crystal was relaxed beforehand in r²SCAN+rVV10 in VASP. The learned potential PET-MAD ranked its faces and endings, and with D3 chose the arrangement, and but for magnetic metals and some other magnets set the film's thinning and inner displacements and each slab's far face, which DFT holds as they are. r²SCAN+rVV10 in our DFT code (PAW, 480 eV, dipole correction) relaxed up to 6 Å on each side of the interface, and the same atoms of each slab alone, for up to three pairs of endings. The values are those of the pair with the highest work of separation less the cost of its two cuts, which is the potential's less what the bare slabs gain in DFT. Band edges are those of the unstrained bulk crystals in HSE06, plus any spin–orbit shift from r²SCAN in VASP, lined up by the atoms' potentials in each slab's middle, and followed to the interface along any field there.", "check_against_measurements": {"summary": "The barriers were compared with published measurements on 249 pairs, whatever face was measured and with a pair's two barriers related by its measured gap, and were 0.45 eV off for electrons and 0.53 for holes (root mean square), with the largest misses on wide gaps. Their differences between two substrates under one metal beat predicting none, though for electrons only narrowly without the gaps of over 5 eV, but those between two metals on one substrate didn't: they were 0.44 eV off against 0.38, though 70% of those measured at 0.2 eV or more had the right sign. The works were compared with those of 62 pairs, mostly from liquid drops on ceramics or glass and then raised by 28% (the median by which the solid metals' calculated surface energies exceed their liquids' measured surface tensions), and were 0.76 J/m² too high on average, most of all on nitrides, SiC and diamond, and their differences were worse than predicting none (1.04 against 0.54 J/m²). The dipole is unchecked. Where two metals' barriers were calculated to differ by 0.65 eV or more, the measured difference was typically a third of that, so a ranking of metals is the calculation's, and may not hold in real contacts. The 25 electron barriers that were calculated at 0.6 eV or less, with 1.5 eV or more for holes, were 0.5 eV too low on average. About a fifth of the library was added after this comparison: most of its magnets, ordered alloys and semimetals, every crystal of over 24 atoms, and those with Pr, Nd or a noble gas. Eleven electron barriers with those metals, seven of them Cr's, were then 0.77 eV off, or 0.43 without Cr on BN, which was 2.2 eV too low. Three more were stopped unfinished.", "properties": {"electron barrier": {"bar": "missed, with an error in a change of substrate of 0.63 eV, against a bar of 0.40 and 1.31 for predicting no change", "least_change_taken_as_resolved": "0.65 eV"}, "hole barrier": {"bar": "missed, with an error in a change of substrate of 0.80 eV, against a bar of 0.40 and 1.71 for predicting no change", "least_change_taken_as_resolved": "0.8 eV"}}, "failed": {"a barrier's change between two metals on one substrate": "an error of 0.44 eV, against a bar of 0.40 and 0.38 for predicting no change", "work of separation": "an error in a change of 1.04 J/m², against a bar of 0.45 and 0.54 for predicting no change"}}, "known_limit": "Against measurements of liquid metals on crystals with a gap, this method's works of separation did worse than predicting no change. They are those of ideal, clean faces, and can be many times the measured ones, above all on diamond, SiC and nitrides. Our DFT code often warns that a k-mesh, which is shifted off Γ, lacks the crystal's symmetry. For 107 bulk crystals with that warning, the HSE06 gaps were within 0.1 eV of VASP's. Its effect on the slabs is untested.", "warnings": ["Nothing tests how far the two crystals would react in time, or whether this interface could be grown. Other faces, endings or oxygen contents can give very different values."], "substrate": {"formula": "YNbO4", "space_group": "C2/c", "lattice_lengths_A": [7.042, 10.927, 5.073], "face": "(22-1)", "cells_in_the_ending": 1, "outer_planes_before_relaxing": "O, O₃ at 1.1 Å, Y₂Nb₂ at 1.7 Å, O₃ at 2.3 Å", "on_the_relaxed_bare_face": "each element's outermost atom lies at a depth of 0.0 Å for O, 1.7 Å for Nb and 1.8 Å for Y", "hse06_gap_eV": 5.18, "r2scan_rvv10_gap_without_spin_orbit_coupling_eV": 4.1, "spin_orbit_coupling_included": true, "bare_ionisation_energy_eV": 8.14, "bare_electron_affinity_eV": 2.95}, "film": {"formula": "Cr5B3", "space_group": "I4/mcm", "lattice_lengths_A": [5.404, 5.404, 9.836], "face": "(112)", "cells_in_the_ending": 1, "outer_planes_before_relaxing": "Cr₂B, Cr at 0.4 Å, Cr₂ at 0.8 Å, Cr₃ at 1.3 Å", "on_the_relaxed_bare_face": "each element's outermost atom lies at a depth of 0.0 Å for B and 0.4 Å for Cr", "note": "The lattice lengths are the unstrained crystal's, and the bare levels the strained film's.", "bare_work_function_eV": 4.95}, "fit": "1 cell of Cr₅B₃(112) on 1 of YNbO₄(22-1), with [11-1] along [1-10], in 49.4 Å² and 148 atoms; the film is strained by +4.6% and −0.8% in the plane and −0.5% along its normal", "values": {"electron_barrier_eV": 1.31, "hole_barrier_eV": 3.87, "work_of_separation_J_per_m2": 2.28, "shortest_distance_across_A": 1.91, "interface_dipole_eV": 0.68}, "standard_errors": {}, "definitions": {"electron_barrier_eV": "The substrate's conduction edge less the Fermi level.", "hole_barrier_eV": "The Fermi level less the substrate's valence edge.", "work_of_separation_J_per_m2": "The energy to part the interface into two relaxed slabs, with the film still strained.", "shortest_distance_across_A": "The shortest distance between an atom of the substrate and one of the film.", "interface_dipole_eV": "How far joining raises the film's levels against the substrate's, from where a common vacuum level puts them."}, "search": ["the learned potential PET-MAD, with D3's dispersion, relaxed 48 placings of 3 pairs of endings, and has a work of separation of 2.36 J/m² for this one", "YNbO₄ ends, before relaxing and in one cell of its face, in O, O₃ at 1.1 Å, Y₂Nb₂ at 1.7 Å, O₃ at 2.3 Å", "Cr₅B₃ ends, before relaxing and in one cell of its face, in Cr₂B, Cr at 0.4 Å, Cr₂ at 0.8 Å, Cr₃ at 1.3 Å"], "other_endings": ["in the same DFT with Cr₅B₃ ending in Cr₂, Cr₃ at 0.6 Å, B at 0.8 Å, CrB₄ at 1.5 Å, which ranks 0.30 J/m² behind: electron barrier 0.65 eV, hole barrier 4.53 eV, dipole +0.30 eV and work of separation 1.99 J/m², with a bare work function of 3.91 eV for Cr₅B₃ and Cr–O nearest across (its joined cell's furthest atom, of O, moved 0.89 Å)", "in the same DFT with Cr₅B₃ ending in CrB₄, Cr at 0.3 Å, Cr₂B at 1.0 Å, Cr at 1.3 Å, which ranks 0.73 J/m² behind: electron barrier 1.27 eV, hole barrier 3.91 eV, dipole +1.01 eV and work of separation 1.54 J/m², with a bare work function of 5.24 eV for Cr₅B₃ and B–O nearest across (its joined cell's furthest atom, of O, moved 0.65 Å)"], "bonding": "shortest distance across 1.91 Å (Cr–O, the film's atom first); contacts within 1.17 times their covalent radii and 0.7 Å of both atoms' shortest: Cr–O 12.2 per nm² at 1.91–2.11 Å, B–Y 2.0 per nm² at 2.59 Å, Cr–Nb 2.0 per nm² at 2.90 Å, Cr–Y 2.0 per nm² at 3.66 Å", "structure": {"cell_A": [[6.5, 0.0, 0.0], [-0.169, 7.597, 0.0], [0.0, 0.0, 46.08]], "symbols": "O O O O Nb Y Y Nb O O O O O O O O Nb Y Y Nb O O O O O O O O Nb Y Y Nb O O O O O O O O Nb Y Y Nb O O O O O O O O Nb Y Y Nb O O O O O O O O Nb Y Y Nb O O O O O O O O Nb Y Y Nb O O O O Cr B B B B Cr B Cr Cr Cr Cr Cr Cr Cr Cr B Cr B B B B Cr B Cr Cr Cr Cr Cr Cr Cr Cr B Cr B B B B Cr B Cr Cr Cr Cr Cr Cr Cr Cr B Cr B B B B Cr B Cr Cr Cr Cr Cr Cr Cr Cr B", "substrate_atoms": 84, "positions_from_the_learned_potential_A": [[3.99, 3.93, 6.63], [2.47, 6.43, 7.65], [0.16, 4.36, 7.71], [0.07, 0.14, 7.86], [0.79, 6.06, 8.28], [4.32, 0.16, 8.49], [0.88, 2.3, 8.51], [4.34, 4.06, 8.31], [5.13, 2.32, 8.78], [4.9, 5.82, 9.05], [2.62, 3.67, 9.06], [2.35, 0.77, 9.56], [0.95, 5.78, 10.12], [0.58, 2.64, 10.64], [4.81, 0.52, 10.68], [4.57, 3.99, 11.01], [5.34, 2.29, 11.26], [2.25, 4.2, 11.29], [5.52, 6.06, 11.37], [2.49, 0.39, 11.41], [3.14, 6.29, 11.77], [3.09, 2.11, 11.99], [0.78, 0.11, 12.03], [0.33, 4.56, 12.59], [5.57, 2.01, 13.06], [5.12, 6.5, 13.61], [2.81, 4.44, 13.64], [2.77, 0.3, 13.86], [3.39, 6.18, 14.2], [0.4, 0.49, 14.28], [3.68, 2.39, 14.33], [0.52, 4.29, 14.41], [1.32, 2.57, 14.75], [1.1, 6.04, 14.96], [5.29, 3.98, 15.0], [5.01, 0.87, 15.54], [3.58, 5.91, 16.02], [3.3, 2.8, 16.56], [0.99, 0.74, 16.6], [0.77, 4.2, 16.82], [1.57, 2.49, 17.15], [4.91, 4.39, 17.24], [1.69, 6.29, 17.28], [5.2, 0.6, 17.37], [5.83, 6.48, 17.71], [5.78, 2.34, 17.92], [3.47, 0.28, 17.96], [3.02, 4.77, 18.5], [1.76, 2.22, 18.98], [1.31, 6.7, 19.52], [5.5, 4.64, 19.56], [5.45, 0.51, 19.78], [6.08, 6.39, 20.11], [3.09, 0.69, 20.2], [6.37, 2.59, 20.24], [3.21, 4.5, 20.33], [4.0, 2.78, 20.66], [3.79, 6.24, 20.88], [1.48, 4.18, 20.92], [1.2, 1.07, 21.46], [6.25, 6.06, 21.96], [5.95, 3.04, 22.51], [3.62, 0.91, 22.54], [3.47, 4.43, 22.78], [4.22, 2.7, 23.04], [1.06, 4.61, 23.17], [4.4, 6.47, 23.19], [1.46, 0.82, 23.25], [2.02, 6.65, 23.71], [1.94, 2.61, 23.77], [6.2, 0.45, 23.74], [5.75, 4.99, 24.7], [4.38, 2.36, 24.87], [4.02, 6.99, 25.47], [1.79, 4.89, 25.6], [1.71, 0.83, 25.5], [2.25, 6.69, 25.94], [5.85, 0.95, 25.86], [2.53, 2.87, 26.14], [5.93, 4.71, 26.56], [0.27, 2.93, 26.63], [0.18, 6.63, 26.69], [4.25, 4.02, 27.02], [2.68, 6.78, 27.88], [0.4, 4.86, 39.33], [5.63, 6.66, 39.24], [5.69, 3.07, 39.24], [2.34, 5.7, 39.45], [2.36, 4.02, 39.45], [4.4, 4.86, 39.2], [2.98, 1.06, 38.74], [1.17, 7.31, 38.6], [1.27, 2.38, 38.6], [5.35, 1.07, 38.41], [3.69, 2.94, 38.17], [3.62, 6.79, 38.17], [2.02, 4.86, 37.48], [6.01, 6.15, 37.25], [6.07, 3.59, 37.24], [4.22, 4.86, 37.15], [2.86, 1.06, 36.6], [1.6, 2.95, 36.48], [1.51, 6.78, 36.48], [4.86, 1.96, 36.51], [4.89, 0.17, 36.51], [0.41, 1.07, 36.34], [5.33, 4.86, 35.73], [3.62, 3.53, 35.62], [3.56, 6.18, 35.62], [1.08, 4.87, 35.38], [5.95, 6.77, 34.96], [6.03, 2.96, 34.96], [4.52, 1.06, 34.57], [1.95, 2.37, 34.37], [1.84, 7.37, 34.36], [0.22, 1.07, 34.19], [5.2, 4.87, 33.62], [3.92, 6.76, 33.48], [4.0, 2.97, 33.48], [0.69, 5.76, 33.48], [0.73, 3.97, 33.48], [2.72, 4.86, 33.35], [1.35, 1.07, 32.78], [5.95, 7.35, 32.62], [6.05, 2.36, 32.61], [3.55, 1.08, 32.42], [1.95, 2.96, 31.98], [1.86, 6.76, 31.97], [0.31, 4.86, 31.56], [4.28, 6.17, 31.36], [4.35, 3.57, 31.34], [2.55, 4.86, 31.2], [1.18, 1.07, 30.63], [6.42, 2.94, 30.54], [6.31, 6.78, 30.54], [3.21, 1.99, 30.48], [3.23, 0.19, 30.52], [5.2, 1.08, 30.4], [3.65, 4.85, 29.75], [1.9, 3.51, 29.66], [1.85, 6.17, 29.67], [5.9, 4.85, 29.52], [4.33, 6.78, 29.0], [4.29, 3.03, 28.8], [2.85, 1.02, 28.69], [0.24, 2.35, 28.5], [-0.03, 7.29, 28.48], [5.01, 1.12, 28.31]], "relaxed_positions_A": [[3.99, 3.93, 6.63], [2.47, 6.43, 7.65], [0.16, 4.36, 7.71], [0.07, 0.14, 7.86], [0.79, 6.06, 8.28], [4.32, 0.16, 8.49], [0.88, 2.3, 8.51], [4.34, 4.06, 8.31], [5.13, 2.32, 8.78], [4.9, 5.82, 9.05], [2.62, 3.67, 9.06], [2.35, 0.77, 9.56], [0.95, 5.78, 10.12], [0.58, 2.64, 10.64], [4.81, 0.52, 10.68], [4.57, 3.99, 11.01], [5.34, 2.29, 11.26], [2.25, 4.2, 11.29], [5.52, 6.06, 11.37], [2.49, 0.39, 11.41], [3.14, 6.29, 11.77], [3.09, 2.11, 11.99], [0.78, 0.11, 12.03], [0.33, 4.56, 12.59], [5.57, 2.01, 13.06], [5.12, 6.5, 13.61], [2.81, 4.44, 13.64], [2.77, 0.3, 13.86], [3.39, 6.18, 14.2], [0.4, 0.49, 14.28], [3.68, 2.39, 14.33], [0.52, 4.29, 14.41], [1.32, 2.57, 14.75], [1.1, 6.04, 14.96], [5.29, 3.98, 15.0], [5.01, 0.87, 15.54], [3.58, 5.91, 16.02], [3.3, 2.8, 16.56], [0.99, 0.74, 16.6], [0.77, 4.2, 16.82], [1.57, 2.49, 17.15], [4.91, 4.39, 17.24], [1.69, 6.29, 17.28], [5.2, 0.6, 17.37], [5.83, 6.48, 17.71], [5.78, 2.34, 17.92], [3.47, 0.28, 17.96], [3.02, 4.77, 18.5], [1.76, 2.22, 18.98], [1.31, 6.7, 19.52], [5.5, 4.64, 19.56], [5.45, 0.51, 19.78], [6.08, 6.39, 20.11], [3.09, 0.69, 20.2], [6.37, 2.59, 20.24], [3.21, 4.5, 20.33], [4.0, 2.78, 20.66], [3.79, 6.24, 20.88], [1.48, 4.18, 20.92], [1.2, 1.07, 21.46], [6.26, 6.07, 21.94], [5.96, 3.05, 22.49], [3.64, 0.91, 22.53], [3.48, 4.43, 22.75], [4.23, 2.7, 23.03], [1.04, 4.62, 23.23], [4.42, 6.45, 23.25], [1.48, 0.81, 23.26], [2.05, 6.64, 23.7], [1.97, 2.62, 23.74], [6.21, 0.46, 23.72], [5.76, 5.02, 24.69], [4.4, 2.35, 24.85], [4.03, 7.02, 25.49], [1.81, 4.89, 25.6], [1.72, 0.84, 25.45], [2.26, 6.7, 25.97], [5.88, 0.96, 25.85], [2.57, 2.87, 26.12], [5.98, 4.7, 26.61], [0.31, 2.92, 26.59], [0.21, 6.65, 26.7], [4.27, 4.03, 26.97], [2.71, 6.73, 27.89], [0.37, 4.86, 39.33], [5.6, 6.65, 39.24], [5.66, 3.07, 39.24], [2.31, 5.69, 39.46], [2.33, 4.02, 39.45], [4.37, 4.85, 39.2], [2.95, 1.05, 38.74], [1.14, 7.31, 38.61], [1.24, 2.37, 38.6], [5.31, 1.06, 38.41], [3.66, 2.93, 38.17], [3.59, 6.79, 38.18], [1.99, 4.86, 37.48], [5.97, 6.14, 37.25], [6.03, 3.58, 37.24], [4.18, 4.85, 37.16], [2.83, 1.06, 36.6], [1.57, 2.94, 36.49], [1.48, 6.77, 36.48], [4.82, 1.95, 36.51], [4.86, 0.16, 36.51], [0.38, 1.06, 36.35], [5.3, 4.86, 35.73], [3.59, 3.52, 35.62], [3.52, 6.18, 35.62], [1.05, 4.86, 35.38], [5.91, 6.76, 34.96], [6.0, 2.95, 34.96], [4.48, 1.06, 34.57], [1.92, 2.37, 34.37], [1.81, 7.36, 34.37], [0.19, 1.06, 34.2], [5.17, 4.86, 33.62], [3.88, 6.76, 33.49], [3.97, 2.96, 33.48], [0.66, 5.75, 33.49], [0.69, 3.96, 33.48], [2.68, 4.86, 33.35], [1.33, 1.06, 32.78], [5.93, 7.35, 32.61], [6.04, 2.35, 32.62], [3.52, 1.08, 32.39], [1.92, 2.95, 31.97], [1.85, 6.75, 31.99], [0.31, 4.85, 31.58], [4.24, 6.18, 31.34], [4.32, 3.56, 31.34], [2.54, 4.86, 31.18], [1.16, 1.06, 30.63], [6.38, 2.94, 30.5], [6.31, 6.78, 30.54], [3.2, 1.98, 30.45], [3.21, 0.18, 30.5], [5.18, 1.08, 30.4], [3.65, 4.83, 29.73], [1.89, 3.51, 29.66], [1.86, 6.14, 29.66], [5.87, 4.86, 29.51], [4.33, 6.75, 29.0], [4.37, 3.04, 28.83], [2.85, 1.01, 28.66], [0.24, 2.3, 28.48], [-0.04, 7.3, 28.47], [5.01, 1.1, 28.29]], "largest_force_eV_per_A": 0.066}, "run_times": ["structure search with the learned potential PET-MAD and D3 (148 atoms): 540 s on 16 vCPUs (AMD EPYC).", "r²SCAN+rVV10 potentials and edges of a bulk crystal in our DFT code (12 atoms): 5 s on 16 vCPUs (AMD EPYC).", "HSE06 band edges of a bulk crystal in our DFT code (12 atoms): 24 s on 16 vCPUs (Intel Xeon).", "r²SCAN+rVV10 relaxation of a slab in our DFT code, 7 runs (64 to 148 atoms): 52 to 532 s each on 16 vCPUs (AMD EPYC, Intel Xeon).", "r²SCAN+rVV10 single point of a slab in our DFT code, 7 runs (64 to 148 atoms): 51 to 302 s each on 16 vCPUs (AMD EPYC, Intel Xeon)."]}